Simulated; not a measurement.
{"series": "Adsorption of SiMe3Cl on monoclinic HfO₂(-111), beyond DFT", "what_changes": "how the surface is ended", "about": "These values are gathered from the members' own records, and the series may have further members that aren't given here. A pair of members is compared in the methods that have both. The methods disagree on it if two put it in opposite orders, each by more than any stated margin, and it's otherwise too close to tell if one is within that margin. Signs are counted likewise. A percentage is null where the mean size is within the margin. Agreement between methods doesn't show that they're right.", "quantities": [{"quantity": "adsorption energy, in eV", "methods_and_checks": ["Plane-wave PAW DFT, with one adsorbate in a periodic slab's cell. A learned potential proposed the poses, r²SCAN+rVV10 relaxed the best, and the other functionals took its lowest structure, which they relaxed again on metals and left as it was elsewhere, so another form may be lower in them. Each value is for the lowest structure found in which the adsorbate stays whole, counted from the clean slab and the free adsorbate, and is negative for binding. A member that reacted in every start, or in effect in its lowest structure, is missing. Reactions weren't searched for and no barrier was calculated, so a member with no remark on a lower product may be only metastable too. Members can also differ in their cell, as each one's coverage shows, and unlike surfaces in their slab's thickness and in how fully they're ended. The methods beyond DFT are single points on r²SCAN+rVV10's structures. The RPA takes the whole slab and PBEsol's orbitals, and rSE adds renormalised single excitations. A CCSD(T)-corrected value is RPA+rSE's on the slab, or failing that r²SCAN+rVV10's, plus CCSD(T)'s difference from it on a capped cluster."], "members": [{"member": "bare monoclinic HfO₂(-111)", "note": "0.8 per nm²; Cl bonded to the surface's Hf at 2.95 Å; the search also met a lower product of a reaction, at -2.52 eV in r²SCAN+rVV10; in r²SCAN+rVV10 its class is unchecked against measurements; in RPA+rSE its class is unchecked against measurements", "RPA+rSE": -0.87, "RPA": -0.65, "r²SCAN+rVV10": -0.87, "rev-vdW-DF2": -0.68, "RPBE-D3": -0.63, "HSE06-D3": -1.0, "ωB97M-V": -0.92}, {"member": "chlorinated monoclinic HfO₂(-111), with 2.3 terminal Cl and 6.9 bridging Cl per nm²", "note": "0.8 per nm²; no bond to the surface; in r²SCAN+rVV10 its class is unchecked against measurements; in RPA+rSE its class is unchecked against measurements", "RPA+rSE": -0.4, "RPA": -0.33, "r²SCAN+rVV10": -0.41, "rev-vdW-DF2": -0.38, "RPBE-D3": -0.4, "HSE06-D3": -0.54, "ωB97M-V": -0.48}, {"member": "fluorinated monoclinic HfO₂(-111), with 18.3 F per nm²", "note": "0.8 per nm²; Cl bonded to the surface's Hf at 2.65 Å, with 3 Hf–O and 6 Hf–F bonds of the slab opened; counted from a metastable form of the clean slab; in r²SCAN+rVV10 its class is unchecked against measurements; in RPA+rSE its class is unchecked against measurements", "RPA+rSE": -0.54, "RPA": -0.64, "r²SCAN+rVV10": -0.69, "rev-vdW-DF2": -0.73, "RPBE-D3": -0.98, "HSE06-D3": -0.93, "ωB97M-V": -0.76}, {"member": "hydroxylated monoclinic HfO₂(-111), with 2.3 terminal OH and 2.3 bridging OH per nm²", "note": "0.8 per nm²; Cl bonded to the surface's Hf at 2.85 Å; the search also met a lower product of a reaction, at -1.88 eV in r²SCAN+rVV10; in r²SCAN+rVV10 its class is unchecked against measurements; in RPA+rSE its class is unchecked against measurements", "RPA+rSE": -0.83, "RPA": -0.64, "r²SCAN+rVV10": -0.85, "rev-vdW-DF2": -0.68, "RPBE-D3": -0.7, "HSE06-D3": -0.95, "ωB97M-V": -0.9}, {"member": "hydroxylated monoclinic HfO₂(-111), with 2.3 terminal OH, 2.3 bridging OH and 2.3 H₂O per nm²", "note": "0.8 per nm²; Cl bonded to the surface's Hf at 3.06 Å, hydrogen-bonded; in r²SCAN+rVV10 its class is unchecked against measurements; in RPA+rSE its class is unchecked against measurements", "RPA+rSE": -0.64, "RPA": -0.48, "r²SCAN+rVV10": -0.68, "rev-vdW-DF2": -0.55, "RPBE-D3": -0.56, "HSE06-D3": -0.77, "ωB97M-V": -0.7}], "agreement": {"margin": 0.05, "all methods": {"on_each_member's_sign": {"agree": 5, "disagree": 0}, "on_each_pair's_order": {"agree": 6, "disagree": 3, "too_close_to_tell": 1}}, "RPA against RPA+rSE": {"on_each_member's_sign": {"agree": 5, "disagree": 0}, "on_each_pair's_order": {"agree": 6, "disagree": 1, "too_close_to_tell": 3}, "mean_difference": 0.108, "mean_absolute_difference_as_percent_of_the_mean_size": 22.6, "mean_absolute_difference_in_changes_between_members_as_percent_of_their_mean_size": 61.8}, "r²SCAN+rVV10 against RPA+rSE": {"on_each_member's_sign": {"agree": 5, "disagree": 0}, "on_each_pair's_order": {"agree": 8, "disagree": 0, "too_close_to_tell": 2}, "mean_difference": -0.044, "mean_absolute_difference_as_percent_of_the_mean_size": 6.7, "mean_absolute_difference_in_changes_between_members_as_percent_of_their_mean_size": 26.8}, "rev-vdW-DF2 against RPA+rSE": {"on_each_member's_sign": {"agree": 5, "disagree": 0}, "on_each_pair's_order": {"agree": 6, "disagree": 1, "too_close_to_tell": 3}, "mean_difference": 0.052, "mean_absolute_difference_as_percent_of_the_mean_size": 19.5, "mean_absolute_difference_in_changes_between_members_as_percent_of_their_mean_size": 72.4}, "RPBE-D3 against RPA+rSE": {"on_each_member's_sign": {"agree": 5, "disagree": 0}, "on_each_pair's_order": {"agree": 6, "disagree": 3, "too_close_to_tell": 1}, "mean_difference": 0.002, "mean_absolute_difference_as_percent_of_the_mean_size": 27.1, "mean_absolute_difference_in_changes_between_members_as_percent_of_their_mean_size": 121.1}, "HSE06-D3 against RPA+rSE": {"on_each_member's_sign": {"agree": 5, "disagree": 0}, "on_each_pair's_order": {"agree": 7, "disagree": 1, "too_close_to_tell": 2}, "mean_difference": -0.182, "mean_absolute_difference_as_percent_of_the_mean_size": 27.7, "mean_absolute_difference_in_changes_between_members_as_percent_of_their_mean_size": 44.7}, "ωB97M-V against RPA+rSE": {"on_each_member's_sign": {"agree": 5, "disagree": 0}, "on_each_pair's_order": {"agree": 8, "disagree": 1, "too_close_to_tell": 1}, "mean_difference": -0.096, "mean_absolute_difference_as_percent_of_the_mean_size": 14.6, "mean_absolute_difference_in_changes_between_members_as_percent_of_their_mean_size": 29.3}}}]}